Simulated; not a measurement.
{"series": "Wet etching by OH⁻, with 3 further water molecules: M(OSiH₃)₂(OH)–OSiH₃", "what_changes": "the element M", "about": "These values are gathered from the members' own records, and the series may have further members that aren't given here. A pair of members is compared in the methods that have both. The methods disagree on it if two put it in opposite orders, each by more than any stated margin, and it's otherwise too close to tell if one is within that margin. Signs are counted likewise. A percentage is null where the mean size is within the margin. Agreement between methods doesn't show that they're right.", "quantities": [{"quantity": "the free-energy barrier at 25 °C, in kJ/mol, as the largest rise from the separate reactants, their complex or an intermediate", "methods_and_checks": ["Each cluster is a free molecule, whose name gives the bond that breaks after a dash, or as atoms 1 and 2 of its SMILES, and one step's rate isn't a film's etch rate. The functionals' values are def2-TZVPD single points by PySCF 2.15.1, in SMD water unless another continuum is named, on B3LYP-D4's structures, which a learned potential proposed, and with B3LYP-D4's vibrations. Any CCSD(T) is Psi4 1.11's DLPNO, with MP2's correction to the basis limit and ωB97M-V's solvation. The separate reactants are the cluster alone, and the etchant with its waters, each at 1 mol/L but for water, which is pure. Every method's barrier is along the path whose top is the lowest found by ωB97M-V, though it may start from a minimum beside that path, and every method's highest free energy is on that same path, which needn't be the lowest by the other methods. These calculations missed their check against measurements. ωB97M-V's barriers are 13 kJ/mol (17%) off on average for molecules in water, and order 49 of 53 clearly different pairs rightly, but its differences are about as far off as the measured ones are large. Against films' etch rates it's 27 kJ/mol (30%) off for Si, Ge and their compounds, and 44 (54%) too low for metals' oxides. It orders only 24 of 35 clear pairs of films rightly, and wrongly makes nitride faster than silica in dilute HF, and Ge slower than Si in H₂O₂.", "Water's own path also runs in such a bath, so a barrier above water's doesn't mean that this etchant slows the step.", {"for": ["Ti(OSiH₃)₂(OH)–OSiH₃", "Zr(OSiH₃)₂(OH)–OSiH₃", "Hf(OSiH₃)₂(OH)–OSiH₃"], "about": "A metal starts with at most four neighbours here, fewer than it has in many solids, and so may react far more easily than its film. Its levels include its uptake of water, which is taken to be fast, so they aren't like for like with a nonmetal's. It can take up only the case's own few waters, which it shares with any second metal, so it may still have too few."}], "members": [{"member": "Si(OSiH₃)₂(OH)–OSiH₃", "note": "Associative.", "ωB97M-V": 71.8, "PBE0-D3(BJ)": 75.4, "r²SCAN-D4": 68.4, "LC-ωPBE-D3(BJ)": 73.8, "CCSD(T)": 80.3, "ωB97M-V in C-PCM": 63.9}, {"member": "Ti(OSiH₃)₂(OH)–OSiH₃", "note": "Hydrolysis.", "ωB97M-V": 30.0, "PBE0-D3(BJ)": 26.8, "r²SCAN-D4": 28.5, "LC-ωPBE-D3(BJ)": 29.8, "ωB97M-V in C-PCM": 21.6}, {"member": "Zr(OSiH₃)₂(OH)–OSiH₃", "note": "Hydrolysis. Its record lists a doubt.", "ωB97M-V": 53.6, "PBE0-D3(BJ)": 46.7, "r²SCAN-D4": 51.6, "LC-ωPBE-D3(BJ)": 50.7, "ωB97M-V in C-PCM": 63.1}, {"member": "Hf(OSiH₃)₂(OH)–OSiH₃", "note": "Hydrolysis.", "ωB97M-V": 61.2, "PBE0-D3(BJ)": 54.7, "r²SCAN-D4": 58.8, "LC-ωPBE-D3(BJ)": 56.9, "ωB97M-V in C-PCM": 71.1}], "agreement": {"margin": 4.0, "all methods": {"on_each_member's_sign": {"agree": 4, "disagree": 0}, "on_each_pair's_order": {"agree": 4, "disagree": 1, "too_close_to_tell": 1}}, "PBE0-D3(BJ) against ωB97M-V": {"on_each_member's_sign": {"agree": 4, "disagree": 0}, "on_each_pair's_order": {"agree": 6, "disagree": 0}, "mean_difference": -3.25, "mean_absolute_difference_as_percent_of_the_mean_size": 9.3, "mean_absolute_difference_in_changes_between_members_as_percent_of_their_mean_size": 26.2}, "r²SCAN-D4 against ωB97M-V": {"on_each_member's_sign": {"agree": 4, "disagree": 0}, "on_each_pair's_order": {"agree": 6, "disagree": 0}, "mean_difference": -2.32, "mean_absolute_difference_as_percent_of_the_mean_size": 4.3, "mean_absolute_difference_in_changes_between_members_as_percent_of_their_mean_size": 4.6}, "LC-ωPBE-D3(BJ) against ωB97M-V": {"on_each_member's_sign": {"agree": 4, "disagree": 0}, "on_each_pair's_order": {"agree": 6, "disagree": 0}, "mean_difference": -1.35, "mean_absolute_difference_as_percent_of_the_mean_size": 4.3, "mean_absolute_difference_in_changes_between_members_as_percent_of_their_mean_size": 16.2}, "ωB97M-V in C-PCM against ωB97M-V": {"on_each_member's_sign": {"agree": 4, "disagree": 0}, "on_each_pair's_order": {"agree": 4, "disagree": 1, "too_close_to_tell": 1}, "mean_difference": 0.775, "mean_absolute_difference_as_percent_of_the_mean_size": 16.5, "mean_absolute_difference_in_changes_between_members_as_percent_of_their_mean_size": 54.4}}}, {"quantity": "the path's highest free energy above the separate reactants at 25 °C, in kJ/mol", "methods_and_checks": ["Each cluster is a free molecule, whose name gives the bond that breaks after a dash, or as atoms 1 and 2 of its SMILES, and one step's rate isn't a film's etch rate. The functionals' values are def2-TZVPD single points by PySCF 2.15.1, in SMD water unless another continuum is named, on B3LYP-D4's structures, which a learned potential proposed, and with B3LYP-D4's vibrations. Any CCSD(T) is Psi4 1.11's DLPNO, with MP2's correction to the basis limit and ωB97M-V's solvation. The separate reactants are the cluster alone, and the etchant with its waters, each at 1 mol/L but for water, which is pure. Every method's barrier is along the path whose top is the lowest found by ωB97M-V, though it may start from a minimum beside that path, and every method's highest free energy is on that same path, which needn't be the lowest by the other methods. These calculations missed their check against measurements. ωB97M-V's barriers are 13 kJ/mol (17%) off on average for molecules in water, and order 49 of 53 clearly different pairs rightly, but its differences are about as far off as the measured ones are large. Against films' etch rates it's 27 kJ/mol (30%) off for Si, Ge and their compounds, and 44 (54%) too low for metals' oxides. It orders only 24 of 35 clear pairs of films rightly, and wrongly makes nitride faster than silica in dilute HF, and Ge slower than Si in H₂O₂.", "Water's own path also runs in such a bath, so a barrier above water's doesn't mean that this etchant slows the step.", {"for": ["Ti(OSiH₃)₂(OH)–OSiH₃", "Zr(OSiH₃)₂(OH)–OSiH₃", "Hf(OSiH₃)₂(OH)–OSiH₃"], "about": "A metal starts with at most four neighbours here, fewer than it has in many solids, and so may react far more easily than its film. Its levels include its uptake of water, which is taken to be fast, so they aren't like for like with a nonmetal's. It can take up only the case's own few waters, which it shares with any second metal, so it may still have too few."}], "members": [{"member": "Si(OSiH₃)₂(OH)–OSiH₃", "PBE0-D3(BJ)": 51.6, "r²SCAN-D4": 41.7, "LC-ωPBE-D3(BJ)": 54.1, "CCSD(T)": 57.3, "ωB97M-V in C-PCM": 40.8}, {"member": "Ti(OSiH₃)₂(OH)–OSiH₃", "ωB97M-V": -1.0, "PBE0-D3(BJ)": 6.6, "r²SCAN-D4": -1.2, "LC-ωPBE-D3(BJ)": 4.3, "ωB97M-V in C-PCM": -5.8}, {"member": "Zr(OSiH₃)₂(OH)–OSiH₃", "ωB97M-V": -15.1, "PBE0-D3(BJ)": -3.6, "r²SCAN-D4": -14.1, "LC-ωPBE-D3(BJ)": -10.3, "ωB97M-V in C-PCM": -34.5}, {"member": "Hf(OSiH₃)₂(OH)–OSiH₃", "ωB97M-V": -26.6, "PBE0-D3(BJ)": -14.2, "r²SCAN-D4": -24.6, "LC-ωPBE-D3(BJ)": -21.4, "ωB97M-V in C-PCM": -47.3}]}]}